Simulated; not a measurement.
{"film": "amorphous In–Sn–Zn oxide (In:Sn:Zn = 1:1:1)", "defect": "an oxygen vacancy", "series": "Oxygen vacancies in amorphous In–Sn–Zn oxide (In:Sn:Zn = 1:1:1), from site to site", "method": "Plane-wave PAW DFT in our DFT code, at the one k-point (¼, ¼, ¼) and at the film's own fixed lattice. r²SCAN found the structures, with the middle of a smooth cutoff at 330 eV in the searches and then at 540 eV. HSE06, DD-PBE0 and HISS are single points at those structures, at 510 eV. DD-PBE0 has 1/ε∞ = 0.256 of exact exchange, by the film's calculated ε∞, and HISS is a double range-separated hybrid. An even number of electrons was relaxed without spin, and then tested for a lower magnetic state in r²SCAN, but in the hybrids only at saddles with a narrow gap. \"HSE06, relaxed\" is no single point, but has each structure converged again in HSE06. At each charge DFT relaxed starting structures about the site, and for a full shell that stayed there a learned potential proposed more. The lowest form at the site was taken, which needn't be the lowest in the cell. Where hops were searched, it then settled, step by step, into any lower minimum that it reaches with its electrons kept, either over less than 0.2 eV or, if that minimum is no hop away, by a way no higher than its lowest hop. Values are for the settled form unless they say otherwise. A vacancy lies at that O site of the perfect film which is left over when all O are matched to those by the least movement, so it can move while trapped electrons stay on some of the same metals. An ionised one often settles at another site, and its main level then includes that move. Annealing, which wasn't done, would let an ionised one find lower sites and the glass close up further about it, and so raise its levels. Where no other start held two electrons, some moved metals or an O by 1 to 3 Å to make room for them, and how fast such a form arises is unknown. A hop moves an O or H by over 1.5 Å to another site, or changes what an H is bonded to. It keeps any trapped electrons at every minimum and saddle on its way, and in r²SCAN has a barrier back of at least 0.15 eV. Its barrier is r²SCAN's highest saddle over the start, with no zero-point energy or correction for images. Where it has several, those within 0.1 eV of that one were tested too, and some lower ones, as where its prefactor is large. Its rate adds the waiting time over any of them that lengthens the wait by a quarter or more in some method. An untested one may still be the slowest. A rate is along that one way, and counts no time in any minimum but the start. A hop's end may fall further. A single hop may be undone, so these aren't the activation energies of diffusion. Climbing-image nudged elastic bands (NEBs) ran towards the likeliest neighbouring minima. A saddle was sought at each hump, and any that converged was relaxed down both sides, until saddles, or NEBs with no hump, joined the two ends, or a few rounds had run. The lowest hops found are given, with each sort of end in turn. Rates are from harmonic transition-state theory with quantum modes and no thermal expansion, times Skodje and Truhlar's tunnelling factor for a parabolic barrier. A prefactor is one saddle's rate divided by exp(−barrier/kT), so it includes the zero-point energy, which the barrier leaves out. Every method's rate has r²SCAN's prefactor, in which any other mode within 15 cm⁻¹ of zero counts as 15. The modes are the whole cell's, at the lower cutoff. Structures and charges are r²SCAN's. A metal counts as bonded to O and to H within 2.65 and 2.45 Å for In, 2.6 and 2.35 Å for Sn and 2.5 and 2.25 Å for Zn. A bond to O is broken or made if it passes that by 0.15 Å on both sides. Coordinates are in Å from the O, the vacant site, the H or the middle of two H.", "film's_making": "The film is modelled by 6 cubic and periodic cells of 150 atoms, with no surface and no hydrogen of their own. They're fully oxidised (In at +3, Sn at +4, Zn at +2), so no cation dopes them, and they have no carriers. A learned potential cooled each from a melt, at 30 K/ps from 1,900 to 700 K, at no pressure. Its cations began mixed at random, and cells so small can't show whether they would separate. 1 more of this film's cells was dropped for beginning to crystallise. r²SCAN relaxed the cells to zero pressure, though a cube keeps a shear stress, mostly of 1 to 2 GPa, and aged them: it put a vacancy (neutral, and +2) or a proton at each O, or a hydride beside each metal atom, relaxed, undid that and relaxed again, and kept forms that were over 0.04 eV lower with no O–O or metal–metal bond. A wider search can still find lower ones. A sputtered or ALD film isn't made so, and its structure may differ.", "known_errors": "A random sample of defects was repeated, across some tens of amorphous oxides of In or Sn with various other cations. At the same structures, 55 r²SCAN barriers differed in VASP by 0.04 eV (root mean square; 5% of their mean). Against the RPA at the same structures, 227 barriers differed by 14% of their mean in r²SCAN, 8% in HSE06, 7% in DD-PBE0 and 18% in HISS (root mean squares). On average r²SCAN's were 7% lower, and HISS's 7% higher. The following tests are of the same methods in amorphous In–Ga–Zn oxides, and not in this film. At 34 sites r²SCAN's search was repeated with twice the effort and another seed. Of their 50 lowest barriers, 37 stayed within 0.05 eV. The rest moved by a median of 24%, and three several-fold, mostly as the defect began in another form. At the full cutoff and with opposite finite differences, 12 hops' r²SCAN prefactors moved by 0.08 of a decade (root mean square; 20%), but the harmonic approximation itself wasn't tested. Converged again in cells eight times as large, in r²SCAN at the lower cutoff, 61 barriers moved by 0.10 eV (root mean square; 12% of their mean), and most where the defect rearranges the film widely. Nine more had saddles whose filled level lay over r²SCAN's conduction edge or within 0.3 eV of it, and at least four of those ionised. Even with their electrons kept at the defect, the nine fell by 25% on average (17% in HSE06 at those structures), and two by over 75%. ", "lab_check": "Nothing that this method gives for defects in this film has been checked against measurements. Against six measured amorphous oxides with Sn or Mg, HSE06's gaps were on average 31% too narrow, and HISS's and DD-PBE0's 12 and 15% off (root mean squares). What follows is of the same method in oxides of In, Ga and Zn alone. We found no measured barrier or rate that is known to be this defect's, so these values are unchecked. Models of films' anneals and transistors' drift that were built on like calculations have missed their tests against measurements.", "cell": {"atoms": "In20 Sn20 Zn20 O90", "side_Å": 12.4, "film's_density_g/cm³": 6.49}, "site": "cell 2, site 106 (In2Sn2), an O that was chosen at random, apart from its cell's others, but its defect then led to a lower form of the cell, in which it needn't be a typical one", "charges": [{"charge": "+2", "start": {"vacant_O_site_in_the_perfect_film,_which_isn't_the_chosen_one": {"its_metals_(and_how_many_O_each_has)": "Sn at 2.04 Å (6 O), In at 2.10 Å (6 O), In at 2.13 Å (5 O)", "Bader_charge_e": -1.27, "electron's_potential_energy_over_the_mean_at_O_eV": 0.08}}, "search": "19 relaxations at neighbouring places, 35 NEBs and 37 saddles", "hops": [{"hop": "the vacancy moves", "saddles_on_the_way": 2, "film's_change": {"furthest_move": "O by 2.51 Å", "move_over_0.5_Å": "3 O, 1 In and 1 Zn", "bonds_broken": "5 In–O and 1 Zn–O", "bonds_made": "4 In–O, 1 Sn–O and 2 Zn–O"}, "saddle": {"its_unstable_mode_moves_most": "O", "moving_O's_metals": "In at 2.12 Å (6 O), Zn at 2.15 Å (5 O), In at 2.50 Å (5 O), Sn at 2.54 Å (6 O)", "atoms_within_3.5_Å_of_the_moving_O_xyz": "O 0.00 0.00 0.00; In 1.36 0.00 -1.62; Zn -1.73 1.20 0.40; In -1.63 -1.83 -0.48; Sn 0.82 1.15 2.12; O -1.18 0.89 2.37; O -0.03 -2.12 -1.86; O 0.94 2.69 0.94; O -2.93 -0.44 0.48; O 0.86 -0.79 2.91; O 2.57 -1.79 -0.64; O 0.01 1.52 -2.85; O -1.28 2.96 -0.64; In 2.60 -1.40 1.83", "imaginary_wavenumber_cm⁻¹": 96}, "end": {"metals_about_the_emptied_site": "In3Zn"}, "end_over_the_start_eV": {"r²SCAN": -0.19, "HSE06": -0.17, "DD-PBE0": -0.17, "HISS": -0.18, "HSE06, relaxed": -0.17}, "barrier_eV": {"r²SCAN": 0.37, "HSE06": 0.5, "DD-PBE0": 0.51, "HISS": 0.67, "HSE06, relaxed": 0.5}, "barrier's_range_across_methods": {"eV": 0.3, "percent_of_their_mean": 59}, "zero-point_change_eV": -0.06, "other_saddles_that_slow_it": [{"over_r²SCAN's_highest_eV": {"r²SCAN": -0.1, "HSE06": -0.13, "DD-PBE0": -0.13, "HISS": -0.18}, "imaginary_wavenumber_cm⁻¹": 103, "zero-point_change_eV": -0.04, "prefactor_THz": {"100 °C": 110.0, "250 °C": 98.0, "400 °C": 94.0}}], "rates": {"100 °C": {"prefactor_THz": 1400.0, "log10_of_the_rate_per_second": {"r²SCAN": 9.9, "HSE06": 8.3, "DD-PBE0": 8.2, "HISS": 6.1, "HSE06, relaxed": 8.3}, "range_in_decades": 3.9}, "250 °C": {"prefactor_THz": 1200.0, "log10_of_the_rate_per_second": {"r²SCAN": 11.1, "HSE06": 10.0, "DD-PBE0": 9.9, "HISS": 8.5, "HSE06, relaxed": 10.0}, "range_in_decades": 2.6}, "400 °C": {"prefactor_THz": 1100.0, "log10_of_the_rate_per_second": {"r²SCAN": 11.8, "HSE06": 10.9, "DD-PBE0": 10.9, "HISS": 9.8, "HSE06, relaxed": 10.9}, "range_in_decades": 1.9}}, "notes": ["Its prefactor is unusually large, as the modes are much softer at the saddle. The harmonic rate may be too high.", "Its rates count the other saddle given too, while the barrier and the prefactor beside them are those of r²SCAN's highest alone. A height over it is from single points at both saddles, as the search left them, with spin tested only at a narrow gap. Relaxed HSE06 takes HSE06's."]}, {"hop": "the vacancy moves", "saddles_on_the_way": 3, "film's_change": {"furthest_move": "O by 2.03 Å", "move_over_0.5_Å": "6 O, 1 In and 1 Zn", "bonds_broken": "3 In–O, 1 Sn–O and 1 Zn–O", "bonds_made": "4 In–O and 1 Zn–O"}, "saddle": {"its_unstable_mode_moves_most": "O", "moving_O's_metals": "Sn at 2.01 Å (5 O), In at 2.04 Å (6 O)", "atoms_within_3.5_Å_of_the_moving_O_xyz": "O 0.00 0.00 0.00; Sn 0.03 1.77 0.94; In 1.74 -0.82 0.68; In 0.46 0.40 -2.63; O -1.99 1.45 1.11; O -1.62 0.63 -2.16; O 2.16 1.41 1.02; O 1.73 -1.33 -1.90; In -2.44 -0.48 1.72; O 1.41 -2.84 0.54; O 0.09 3.24 -0.30; Zn -2.71 1.72 -0.84; O -1.75 -2.44 1.62; In -2.64 -1.35 -1.76; O 0.31 1.97 2.86", "imaginary_wavenumber_cm⁻¹": 122}, "end": {"metals_about_the_emptied_site": "In3Sn"}, "end_over_the_start_eV": {"r²SCAN": 0.19, "HSE06": 0.23, "DD-PBE0": 0.24, "HISS": 0.26, "HSE06, relaxed": 0.24}, "barrier_eV": {"r²SCAN": 0.78, "HSE06": 0.85, "DD-PBE0": 0.86, "HISS": 0.95, "HSE06, relaxed": 0.85}, "barrier's_range_across_methods": {"eV": 0.17, "percent_of_their_mean": 20}, "zero-point_change_eV": -0.04, "rates": {"100 °C": {"prefactor_THz": 89.0, "log10_of_the_rate_per_second": {"r²SCAN": 3.4, "HSE06": 2.4, "DD-PBE0": 2.4, "HISS": 1.1, "HSE06, relaxed": 2.5}, "range_in_decades": 2.3}, "250 °C": {"prefactor_THz": 85.0, "log10_of_the_rate_per_second": {"r²SCAN": 6.4, "HSE06": 5.7, "DD-PBE0": 5.7, "HISS": 4.8, "HSE06, relaxed": 5.8}, "range_in_decades": 1.7}, "400 °C": {"prefactor_THz": 83.0, "log10_of_the_rate_per_second": {"r²SCAN": 8.1, "HSE06": 7.5, "DD-PBE0": 7.5, "HISS": 6.8, "HSE06, relaxed": 7.6}, "range_in_decades": 1.3}}}, {"hop": "the vacancy moves", "saddles_on_the_way": 4, "film's_change": {"furthest_move": "O by 2.39 Å", "move_over_0.5_Å": "6 O, 1 Zn, 1 In and 1 Sn", "bonds_broken": "5 In–O, 2 Sn–O and 2 Zn–O", "bonds_made": "5 In–O, 1 Sn–O and 2 Zn–O"}, "saddle": {"its_unstable_mode_moves_most": "O", "moving_O's_metals": "Sn at 1.97 Å (5 O), In at 2.02 Å (5 O), Zn at 2.35 Å (5 O)", "atoms_within_3.5_Å_of_the_moving_O_xyz": "O 0.00 0.00 0.00; Sn -1.61 -0.67 -0.93; In 1.09 -0.81 1.50; Zn 0.21 1.66 -1.66; O -1.56 0.95 -2.02; O 1.58 1.17 2.01; O -1.50 -2.46 0.35; O 1.32 2.60 -0.13; Zn 0.19 2.54 1.49; O -0.65 -1.75 -2.31; O 1.73 0.79 -2.57; O 3.19 0.01 -0.27; O 1.08 -2.98 0.86; Sn 2.44 -0.95 -2.02; In 0.08 -3.18 -1.00", "imaginary_wavenumber_cm⁻¹": 84}, "end": {"metals_about_the_emptied_site": "InSnZn2"}, "end_over_the_start_eV": {"r²SCAN": 0.43, "HSE06": 0.36, "DD-PBE0": 0.36, "HISS": 0.33, "HSE06, relaxed": 0.36}, "barrier_eV": {"r²SCAN": 0.92, "HSE06": 0.82, "DD-PBE0": 0.82, "HISS": 0.76, "HSE06, relaxed": 0.81}, "barrier's_range_across_methods": {"eV": 0.16, "percent_of_their_mean": 19}, "zero-point_change_eV": 0.01, "rates": {"100 °C": {"prefactor_THz": 32.0, "log10_of_the_rate_per_second": {"r²SCAN": 1.1, "HSE06": 2.4, "DD-PBE0": 2.4, "HISS": 3.2, "HSE06, relaxed": 2.6}, "range_in_decades": 2.1}, "250 °C": {"prefactor_THz": 40.0, "log10_of_the_rate_per_second": {"r²SCAN": 4.7, "HSE06": 5.7, "DD-PBE0": 5.7, "HISS": 6.2, "HSE06, relaxed": 5.8}, "range_in_decades": 1.5}, "400 °C": {"prefactor_THz": 44.0, "log10_of_the_rate_per_second": {"r²SCAN": 6.7, "HSE06": 7.5, "DD-PBE0": 7.5, "HISS": 7.9, "HSE06, relaxed": 7.6}, "range_in_decades": 1.2}}}]}, {"charge": "0", "start": {"vacant_O_site_in_the_perfect_film": {"its_metals_(and_how_many_O_each_has)": "Sn at 2.11 Å (6 O), In at 2.12 Å (5 O), Sn at 2.17 Å (6 O), In at 2.30 Å (6 O)", "Bader_charge_e": -1.31, "electron's_potential_energy_over_the_mean_at_O_eV": -0.42}, "trapped_electrons": {"of_the_highest_filled_level": "Sn with 5 O has 24% (and gains 0.90 e), In with 5 O has 5% (and gains 0.11 e)", "closest_of_those_metals": "Sn–In at 3.44 Å, against 3.80 in the perfect film"}}, "search": "13 relaxations at neighbouring places, 15 NEBs and 14 saddles", "ionising": "It can give electrons to the conduction band. In r²SCAN the lowest such way found has its top 0.24 eV over the start. That is only an upper bound, and has no rate, since the band lies well over its true edge at this k-point. That way is lower than any hop that was found at this charge, so in r²SCAN it would probably ionise first.", "hops": [{"hop": "the vacancy moves", "saddles_on_the_way": 2, "film's_change": {"furthest_move": "O by 2.80 Å", "move_over_0.5_Å": "3 O, 1 In and 1 Sn", "bonds_broken": "4 In–O", "bonds_made": "1 In–O, 2 Sn–O and 1 Zn–O"}, "saddle": {"its_unstable_mode_moves_most": "O", "moving_O's_metals": "In at 2.05 Å (5 O), Sn at 2.07 Å (5 O), In at 2.08 Å (6 O)", "atoms_within_3.5_Å_of_the_moving_O_xyz": "O 0.00 0.00 0.00; In 0.82 1.13 1.50; Sn -1.27 1.33 -0.96; In 0.26 -1.46 -1.46; O -0.41 0.27 -2.53; O -0.85 2.31 0.78; O 1.40 -2.40 0.33; In -0.14 -2.23 1.82; O 2.31 -1.04 -1.79; In -2.77 -1.32 0.60; O 2.70 0.01 1.84; O -3.14 0.64 -0.81; O 0.49 0.41 3.42", "imaginary_wavenumber_cm⁻¹": 79}, "end": {"trapped_electrons": {"of_the_highest_filled_level": "In with 3 O has 22% (and gains 0.78 e), In with 4 O has 8% (and gains 0.27 e), In with 5 O has 5% (and gains 0.17 e)", "closest_of_those_metals": "In–In at 3.13 Å, against 3.64 in the perfect film"}, "metals_about_the_emptied_site": "In3Sn"}, "end_over_the_start_eV": {"r²SCAN": 0.4, "HSE06": 0.49, "DD-PBE0": 0.49, "HISS": 0.56, "HSE06, relaxed": 0.52}, "barrier_eV": {"r²SCAN": 1.19, "HSE06": 1.31, "DD-PBE0": 1.33, "HISS": 1.45, "HSE06, relaxed": 1.38}, "barrier's_range_across_methods": {"eV": 0.26, "percent_of_their_mean": 19}, "zero-point_change_eV": -0.04, "rates": {"100 °C": {"prefactor_THz": 66.0, "log10_of_the_rate_per_second": {"HSE06": -3.9, "DD-PBE0": -4.1, "HISS": -5.8, "HSE06, relaxed": -4.8}, "range_in_decades": 1.8}, "250 °C": {"prefactor_THz": 61.0, "log10_of_the_rate_per_second": {"HSE06": 1.1, "DD-PBE0": 1.0, "HISS": -0.2, "HSE06, relaxed": 0.5}, "range_in_decades": 1.3}, "400 °C": {"prefactor_THz": 59.0, "log10_of_the_rate_per_second": {"HSE06": 3.9, "DD-PBE0": 3.8, "HISS": 2.9, "HSE06, relaxed": 3.5}, "range_in_decades": 1.0}}, "notes": ["At the saddle, in r²SCAN, the highest filled level lies over the conduction edge or within 0.3 eV of it, so in a larger cell the band may take its electrons."]}], "notes": ["The search went on past any minimum in which its electrons stayed on the same two metals, or in the same lone pair of a Sn, Sb or Ge, and counted that as its own site.", "At the start, in r²SCAN, the highest filled level lies over the conduction edge or within 0.3 eV of it, so in a larger cell the band may take its electrons."]}], "note_on_the_runs": "A run of rough relaxations has up to four, with the time of all and the steps of the longest.", "run_times": ["rough r²SCAN relaxations of a search, in our DFT code, 26 runs (149 atoms): 44 to 1,325 s each on 4 vCPUs (AMD EPYC, Intel Xeon).", "rough r²SCAN bands, with their saddles and descents, in our DFT code, 111 runs (149 atoms): 138 to 4,978 s each on 4 vCPUs (AMD EPYC, Intel Xeon).", "r²SCAN saddle search and single point, in our DFT code, 5 runs (149 atoms): 217 to 979 s each on 8 vCPUs (AMD EPYC, Intel Xeon).", "single points in HSE06, DD-PBE0, HISS, with the search for lower states, in our DFT code, 8 runs (149 atoms): 38 to 96 s each on one H100.", "HSE06 saddle search and single point, in our DFT code, 4 runs (149 atoms): 26 to 39 s each on one H100.", "r²SCAN relaxation and single point, in our DFT code, 4 runs (149 atoms): 223 to 396 s each on 8 vCPUs (Intel Xeon).", "HSE06 relaxation and single point, in our DFT code, 4 runs (149 atoms): 20 to 33 s each on one H100.", "the whole cell's rough r²SCAN force constants, by finite differences, in our DFT code, 8 runs (149 atoms): 133 to 198 s each on one H100.", "single points in r²SCAN, HSE06, DD-PBE0, HISS, with the search for lower states, in our DFT code, 4 runs (149 atoms): 38 to 54 s each on one H100."]}